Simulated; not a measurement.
{"material": "P6₃/mmc C(0001) on P6₃mc CdS(0001)A", "family": "metals on semiconductors and insulators", "design": {"substrate": "CdS", "film": "C P6_3/mmc", "fit": 1}, "method": "One abrupt interface between two stoichiometric slabs in vacuum, at 0 K, with the film strained to the substrate. Indices are on the axes of each space group's standard setting. Each crystal was relaxed beforehand in r²SCAN+rVV10 in VASP. The learned potential PET-MAD ranked its faces and endings, and with D3 chose the arrangement, and but for magnetic metals and some other magnets set the film's thinning and inner displacements and each slab's far face, which DFT holds as they are. r²SCAN+rVV10 in our DFT code (PAW, 480 eV, dipole correction) relaxed up to 6 Å on each side of the interface, and the same atoms of each slab alone, for up to three pairs of endings. The values are those of the pair with the highest work of separation less the cost of its two cuts, which is the potential's less what the bare slabs gain in DFT. Band edges are those of the unstrained bulk crystals in HSE06, plus any spin–orbit shift from r²SCAN in VASP, lined up by the atoms' potentials in each slab's middle, and followed to the interface along any field there.", "check_against_measurements": {"summary": "The barriers were compared with published measurements on 249 pairs, whatever face was measured and with a pair's two barriers related by its measured gap, and were 0.45 eV off for electrons and 0.53 for holes (root mean square), with the largest misses on wide gaps. Their differences between two substrates under one metal beat predicting none, though for electrons only narrowly without the gaps of over 5 eV, but those between two metals on one substrate didn't: they were 0.44 eV off against 0.38, though 70% of those measured at 0.2 eV or more had the right sign. The works were compared with those of 62 pairs, mostly from liquid drops on ceramics or glass and then raised by 28% (the median by which the solid metals' calculated surface energies exceed their liquids' measured surface tensions), and were 0.76 J/m² too high on average, most of all on nitrides, SiC and diamond, and their differences were worse than predicting none (1.04 against 0.54 J/m²). The dipole is unchecked. Where two metals' barriers were calculated to differ by 0.65 eV or more, the measured difference was typically a third of that, so a ranking of metals is the calculation's, and may not hold in real contacts. The 25 electron barriers that were calculated at 0.6 eV or less, with 1.5 eV or more for holes, were 0.5 eV too low on average. About a fifth of the library was added after this comparison: most of its magnets, ordered alloys and semimetals, every crystal of over 24 atoms, and those with Pr, Nd or a noble gas. Eleven electron barriers with those metals, seven of them Cr's, were then 0.77 eV off, or 0.43 without Cr on BN, which was 2.2 eV too low. Three more were stopped unfinished.", "properties": {"electron barrier": {"bar": "missed, with an error in a change of substrate of 0.63 eV, against a bar of 0.40 and 1.31 for predicting no change", "least_change_taken_as_resolved": "0.65 eV"}, "hole barrier": {"bar": "missed, with an error in a change of substrate of 0.80 eV, against a bar of 0.40 and 1.71 for predicting no change", "least_change_taken_as_resolved": "0.8 eV"}}, "failed": {"a barrier's change between two metals on one substrate": "an error of 0.44 eV, against a bar of 0.40 and 0.38 for predicting no change", "work of separation": "an error in a change of 1.04 J/m², against a bar of 0.45 and 0.54 for predicting no change"}}, "known_limit": "Against measurements of liquid metals on crystals with a gap, this method's works of separation did worse than predicting no change. They are those of ideal, clean faces, and can be many times the measured ones, above all on diamond, SiC and nitrides.", "warnings": ["Nothing tests how far the two crystals would react in time, or whether this interface could be grown. Other faces, endings or oxygen contents can give very different values."], "caution": "Some of these results are doubtful; see the notes after them.", "substrate": {"formula": "CdS", "space_group": "P6_3mc", "lattice_lengths_A": [4.149, 4.149, 6.761], "face": "(0001)A", "cells_in_the_ending": 4, "outer_planes_before_relaxing": "Cd₃, S₄ at 0.8 Å", "on_the_relaxed_bare_face": "each element's outermost atom lies at a depth of 0.0 Å for Cd and 0.1 Å for S", "hse06_gap_eV": 2.19, "r2scan_rvv10_gap_without_spin_orbit_coupling_eV": 1.59, "spin_orbit_coupling_included": true, "bare_ionisation_energy_eV": 6.09, "bare_electron_affinity_eV": 3.89}, "film": {"formula": "C", "space_group": "P6_3/mmc", "lattice_lengths_A": [2.456, 2.456, 6.64], "face": "(0001)", "cells_in_the_ending": 1, "outer_planes_before_relaxing": "C₂, C₂ at 3.3 Å", "note": "The lattice lengths are the unstrained crystal's, and the bare levels the strained film's.", "bare_work_function_eV": 4.05}, "fit": "12 cells of C(0001) on 4 of CdS(0001)A, with [01-10] along [11-20], in 59.6 Å² and 152 atoms; the film is strained by −2.5% and −2.5% in the plane and −0.2% along its normal", "values": {"electron_barrier_eV": 0.77, "hole_barrier_eV": 1.42, "work_of_separation_J_per_m2": 0.36, "shortest_distance_across_A": 3.42, "interface_dipole_eV": -0.62}, "standard_errors": {"electron_barrier_eV": 0.16, "hole_barrier_eV": 0.16, "interface_dipole_eV": 0.16}, "definitions": {"electron_barrier_eV": "The substrate's conduction edge less the Fermi level.", "hole_barrier_eV": "The Fermi level less the substrate's valence edge.", "work_of_separation_J_per_m2": "The energy to part the interface into two relaxed slabs, with the film still strained.", "shortest_distance_across_A": "The shortest distance between an atom of the substrate and one of the film.", "interface_dipole_eV": "How far joining raises the film's levels against the substrate's, from where a common vacuum level puts them.", "standard_errors": "Rough allowances for tied endings, a field in a slab, charge in r²SCAN's bands or a semimetal's gap on the k-mesh. They aren't statistical, and leave out the method's own error."}, "search": ["the learned potential PET-MAD, with D3's dispersion, relaxed 32 placings of 2 pairs of endings, and has a work of separation of 0.30 J/m² for this one", "CdS(0001)A is made neutral by a partly filled outer plane, and ends, before relaxing and in 4 cells of its face, in Cd₃, S₄ at 0.8 Å", "C ends, before relaxing and in one cell of its face, in C₂, C₂ at 3.3 Å"], "other_endings": ["in the same DFT with CdS ending in S, Cd₄ at 2.5 Å, which ranks 0.23 J/m² behind: electron barrier 0.16 eV, hole barrier 2.04 eV, dipole −0.58 eV and work of separation 0.16 J/m², with a bare ionisation energy of 6.66 eV for CdS and C–S nearest across (its joined cell's furthest atom, of S, moved 2.55 Å; less sure, for charge in r²SCAN's own bands, a rearranged joined cell and a rearranged bare slab)"], "bonding": "shortest distance across 3.42 Å (C–Cd, the film's atom first); contacts within 1.17 times their covalent radii and 0.7 Å of both atoms' shortest: none", "structure": {"cell_A": [[8.298, 0.0, 0.0], [-4.149, 7.187, 0.0], [0.0, 0.0, 50.4]], "symbols": "Cd S S S S Cd Cd Cd Cd S S S S Cd Cd Cd Cd S S S S Cd Cd Cd Cd S S S S Cd Cd Cd Cd S S S S Cd Cd Cd Cd S S S S Cd Cd Cd Cd S S S S Cd Cd Cd C C C C C C C C C C C C C C C C C C C C C C C C C C C C C C C C C C C C C C C C C C C C C C C C C C C C C C C C C C C C C C C C C C C C C C C C C C C C C C C C C C C C C C C C C C C C C C C C", "substrate_atoms": 56, "positions_from_the_learned_potential_A": [[-0.06, 2.4, 7.52], [6.32, 1.29, 8.81], [4.14, 4.8, 8.45], [1.91, 1.29, 8.81], [-0.01, 4.65, 8.81], [2.19, 5.94, 9.47], [4.1, 2.54, 9.47], [-2.22, 5.96, 9.49], [-0.03, 2.43, 10.22], [2.07, 5.99, 12.09], [4.15, 2.39, 12.08], [-2.07, 5.99, 12.09], [0.0, 2.39, 12.59], [6.22, 1.2, 13.01], [4.15, 4.79, 13.01], [2.07, 1.2, 13.01], [-0.0, 4.79, 13.01], [6.22, 1.2, 15.55], [4.15, 4.79, 15.55], [2.07, 1.2, 15.55], [-0.0, 4.79, 15.55], [2.07, 5.99, 16.39], [4.15, 2.4, 16.39], [-2.07, 5.99, 16.39], [-0.0, 2.4, 16.39], [2.07, 5.99, 18.93], [4.15, 2.4, 18.93], [-2.07, 5.99, 18.93], [-0.0, 2.4, 18.93], [6.22, 1.2, 19.77], [4.15, 4.79, 19.77], [2.07, 1.2, 19.77], [-0.0, 4.79, 19.77], [6.22, 1.2, 22.31], [4.15, 4.79, 22.31], [2.07, 1.2, 22.31], [-0.0, 4.79, 22.31], [2.07, 5.99, 23.15], [4.15, 2.4, 23.15], [-2.07, 5.99, 23.15], [-0.0, 2.4, 23.15], [2.07, 5.97, 25.64], [4.17, 2.39, 25.7], [-2.08, 5.96, 25.7], [-0.03, 2.39, 25.7], [6.22, 1.12, 26.57], [4.09, 4.81, 26.55], [2.07, 1.19, 26.45], [0.05, 4.8, 26.55], [6.22, 0.99, 29.1], [3.98, 4.88, 29.08], [2.07, 1.19, 29.04], [0.16, 4.88, 29.08], [4.27, 2.47, 29.15], [-2.08, 5.83, 29.15], [-0.13, 2.46, 29.15], [-1.41, 4.46, 42.88], [6.2, 3.26, 42.88], [-1.38, 4.47, 39.36], [5.53, 4.47, 39.36], [-1.42, 4.49, 35.9], [6.19, 3.29, 35.9], [-1.43, 4.49, 32.5], [5.49, 4.49, 32.5], [0.66, 0.87, 42.88], [4.12, 6.86, 42.88], [0.69, 0.87, 39.36], [7.6, 0.87, 39.36], [0.66, 0.9, 35.89], [4.11, 6.88, 35.9], [0.65, 0.9, 32.5], [7.56, 0.9, 32.51], [4.81, 5.66, 42.88], [4.12, 4.46, 42.88], [4.84, 5.66, 39.36], [3.46, 5.66, 39.36], [4.8, 5.69, 35.9], [4.11, 4.49, 35.9], [4.8, 5.69, 32.5], [3.41, 5.69, 32.5], [4.81, 3.26, 42.88], [4.12, 2.07, 42.88], [4.84, 3.27, 39.36], [3.46, 3.27, 39.36], [4.8, 3.29, 35.9], [4.11, 2.09, 35.9], [4.8, 3.29, 32.5], [3.41, 3.29, 32.5], [6.89, 2.07, 42.88], [6.2, 0.87, 42.88], [6.91, 2.07, 39.36], [5.53, 2.07, 39.36], [6.88, 2.09, 35.89], [6.19, 0.9, 35.9], [6.87, 2.09, 32.51], [5.49, 2.09, 32.51], [2.74, 6.86, 42.88], [2.05, 5.66, 42.88], [2.76, 6.86, 39.36], [1.38, 6.86, 39.36], [2.73, 6.88, 35.9], [2.04, 5.69, 35.9], [2.72, 6.88, 32.5], [1.34, 6.88, 32.5], [2.74, 4.46, 42.88], [2.05, 3.26, 42.88], [2.76, 4.47, 39.36], [1.38, 4.47, 39.36], [2.73, 4.49, 35.9], [2.04, 3.29, 35.9], [2.72, 4.49, 32.5], [1.34, 4.49, 32.5], [4.81, 0.87, 42.88], [-0.03, 6.86, 42.88], [4.84, 0.87, 39.36], [3.46, 0.87, 39.36], [4.8, 0.9, 35.9], [-0.04, 6.88, 35.9], [4.8, 0.9, 32.5], [3.41, 0.9, 32.5], [0.66, 5.66, 42.88], [-0.03, 4.46, 42.88], [0.69, 5.66, 39.36], [-0.69, 5.66, 39.36], [0.66, 5.69, 35.9], [-0.04, 4.49, 35.9], [0.65, 5.69, 32.5], [-0.73, 5.69, 32.5], [0.66, 3.26, 42.88], [-0.03, 2.07, 42.88], [0.69, 3.27, 39.36], [-0.69, 3.27, 39.36], [0.66, 3.29, 35.9], [-0.04, 2.09, 35.9], [0.65, 3.29, 32.5], [-0.74, 3.29, 32.5], [2.74, 2.07, 42.88], [2.05, 0.87, 42.88], [2.76, 2.07, 39.36], [1.38, 2.07, 39.36], [2.73, 2.09, 35.89], [2.04, 0.9, 35.89], [2.72, 2.09, 32.5], [1.34, 2.09, 32.5], [-1.41, 6.86, 42.88], [-2.1, 5.66, 42.88], [-1.38, 6.86, 39.36], [-2.77, 6.86, 39.36], [-1.42, 6.89, 35.89], [-2.11, 5.69, 35.89], [-1.43, 6.89, 32.49], [-2.81, 6.89, 32.49]], "relaxed_positions_A": [[-0.06, 2.4, 7.52], [6.32, 1.29, 8.81], [4.14, 4.8, 8.45], [1.91, 1.29, 8.81], [-0.01, 4.65, 8.81], [2.19, 5.94, 9.47], [4.1, 2.54, 9.47], [-2.22, 5.96, 9.49], [-0.03, 2.43, 10.22], [2.07, 5.99, 12.09], [4.15, 2.39, 12.08], [-2.07, 5.99, 12.09], [0.0, 2.39, 12.59], [6.22, 1.2, 13.01], [4.15, 4.79, 13.01], [2.07, 1.2, 13.01], [0.0, 4.79, 13.01], [6.22, 1.2, 15.55], [4.15, 4.79, 15.55], [2.07, 1.2, 15.55], [0.0, 4.79, 15.55], [2.07, 5.99, 16.39], [4.15, 2.4, 16.39], [-2.07, 5.99, 16.39], [0.0, 2.4, 16.39], [2.07, 5.99, 18.93], [4.15, 2.4, 18.93], [-2.07, 5.99, 18.93], [0.0, 2.4, 18.93], [6.22, 1.2, 19.77], [4.15, 4.79, 19.77], [2.07, 1.2, 19.77], [0.0, 4.79, 19.77], [6.22, 1.2, 22.31], [4.15, 4.79, 22.31], [2.07, 1.2, 22.31], [0.0, 4.79, 22.31], [2.07, 5.99, 23.15], [4.15, 2.4, 23.15], [-2.07, 5.99, 23.15], [0.0, 2.4, 23.15], [2.07, 6.01, 25.64], [4.17, 2.43, 25.7], [-2.08, 5.99, 25.7], [-0.02, 2.42, 25.7], [6.22, 1.16, 26.58], [4.1, 4.84, 26.57], [2.07, 1.22, 26.46], [0.04, 4.84, 26.56], [6.23, 1.03, 29.1], [3.97, 4.95, 29.09], [2.09, 1.24, 29.04], [0.19, 4.94, 29.09], [4.29, 2.52, 29.22], [-2.07, 5.88, 29.21], [-0.12, 2.51, 29.21], [-1.5, 4.39, 42.74], [6.11, 3.2, 42.74], [-1.47, 4.4, 39.21], [5.44, 4.4, 39.21], [-1.41, 4.53, 35.88], [6.2, 3.33, 35.88], [-1.45, 4.43, 32.53], [5.46, 4.43, 32.53], [0.57, 0.8, 42.74], [4.03, 6.79, 42.74], [0.6, 0.8, 39.21], [7.52, 0.8, 39.21], [0.66, 0.94, 35.88], [4.12, 6.92, 35.88], [0.62, 0.83, 32.53], [7.54, 0.83, 32.54], [4.72, 5.59, 42.74], [4.03, 4.39, 42.74], [4.75, 5.6, 39.21], [3.37, 5.6, 39.21], [4.82, 5.73, 35.88], [4.12, 4.53, 35.88], [4.77, 5.62, 32.54], [3.39, 5.63, 32.54], [4.72, 3.2, 42.74], [4.03, 2.0, 42.74], [4.75, 3.2, 39.21], [3.37, 3.2, 39.21], [4.82, 3.33, 35.88], [4.12, 2.13, 35.88], [4.77, 3.23, 32.53], [3.39, 3.23, 32.53], [6.8, 2.0, 42.74], [6.11, 0.8, 42.74], [6.82, 2.0, 39.21], [5.44, 2.0, 39.21], [6.89, 2.13, 35.88], [6.2, 0.93, 35.88], [6.85, 2.03, 32.54], [5.47, 2.03, 32.54], [2.65, 6.79, 42.74], [1.96, 5.59, 42.74], [2.67, 6.79, 39.21], [1.29, 6.79, 39.21], [2.74, 6.93, 35.88], [2.05, 5.72, 35.88], [2.7, 6.82, 32.53], [1.31, 6.82, 32.53], [2.65, 4.39, 42.74], [1.96, 3.2, 42.74], [2.67, 4.4, 39.21], [1.29, 4.4, 39.21], [2.74, 4.53, 35.88], [2.05, 3.33, 35.88], [2.69, 4.43, 32.53], [1.31, 4.43, 32.53], [4.72, 0.8, 42.74], [-0.12, 6.79, 42.74], [4.75, 0.8, 39.21], [3.37, 0.8, 39.21], [4.81, 0.94, 35.88], [-0.03, 6.92, 35.88], [4.77, 0.83, 32.53], [3.39, 0.84, 32.53], [0.57, 5.59, 42.74], [-0.12, 4.39, 42.74], [0.6, 5.6, 39.21], [-0.78, 5.6, 39.21], [0.67, 5.73, 35.88], [-0.03, 4.53, 35.88], [0.62, 5.63, 32.53], [-0.76, 5.63, 32.53], [0.57, 3.2, 42.74], [-0.12, 2.0, 42.74], [0.6, 3.2, 39.21], [-0.78, 3.2, 39.21], [0.67, 3.33, 35.88], [-0.03, 2.13, 35.88], [0.62, 3.23, 32.53], [-0.76, 3.23, 32.53], [2.65, 2.0, 42.74], [1.96, 0.8, 42.74], [2.67, 2.0, 39.21], [1.29, 2.0, 39.21], [2.74, 2.13, 35.88], [2.04, 0.93, 35.88], [2.7, 2.03, 32.53], [1.31, 2.03, 32.53], [-1.5, 6.79, 42.74], [-2.19, 5.59, 42.74], [-1.47, 6.79, 39.21], [-2.86, 6.79, 39.21], [-1.41, 6.93, 35.88], [-2.1, 5.73, 35.88], [-1.45, 6.82, 32.53], [-2.84, 6.82, 32.53]], "largest_force_eV_per_A": 0.117}, "notes_on_the_results": {"warnings": ["The slab of CdS carries a field, by which its levels are put 0.16 eV higher at the interface than in its middle. The values are less sure for that.", "CdS's bare levels, and so the dipole, are those of its partly filled plane, and may be far from a real surface's. So may the line-up, where the crystals hardly bond.", "C has few states at its Fermi level, which its faces, strain or doping can therefore move, and it's calculated without spin–orbit coupling. On this k-mesh its slab shows a gap of 0.31 eV, within which that level is unsure, and the standard errors allow half of it."]}, "run_times": ["structure search with the learned potential PET-MAD and D3 (152 atoms): 705 s on 16 vCPUs (AMD EPYC).", "r²SCAN+rVV10 potentials and edges of a bulk crystal in our DFT code (4 atoms): 5 s on 16 vCPUs (Intel Xeon).", "HSE06 band edges of a bulk crystal in our DFT code (4 atoms): 23 s on 16 vCPUs (Intel Xeon).", "r²SCAN+rVV10 relaxation of a slab in our DFT code, 5 runs (56 to 152 atoms): 38 to 428 s each on 16 vCPUs (AMD EPYC, Intel Xeon).", "r²SCAN+rVV10 single point of a slab in our DFT code, 2 runs (152 atoms): 297 to 376 s each on 60 vCPUs (AMD EPYC).", "r²SCAN+rVV10 single point of a slab in our DFT code, 3 runs (56 to 96 atoms): 91 to 283 s each on 16 vCPUs (AMD EPYC)."]}